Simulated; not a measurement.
{"subject": "Segregation of Hf to the Σ5 (210)[001] symmetric tilt boundary of Cu (fcc)", "series": ["Guests at the Σ5 (210)[001] symmetric tilt boundary of Cu (fcc), in which the guest changes", "Hf at the grain boundaries of Cu (fcc), in which the boundary changes", "Hf at the Σ5 (210)[001] symmetric tilt boundary of fcc metals, in which the host changes"], "method": "Plane-wave PAW r²SCAN, at a cutoff of 450 eV, with no spin–orbit coupling, zero-point energy or entropy. The periodic cell has 180 sites and one guest for every 0.86 nm² of the boundary, 8.8 Å from its images. Its size is fixed, and its second boundary, whose atoms are held, is 12.3 Å away. The learned potential PET-MAD proposed forms at the boundary from 20 starts. r²SCAN relaxed 6 of those forms, mostly the likeliest to be lowest. The perfect crystal, in a cell of 108 sites, was searched likewise. The starts had the guest both on sites and in holes, and an atom that it replaces goes to the perfect crystal. A guest beside a vacancy wasn't tried, and a large one may lie lower there. Relaxations ran to 0.015 eV/Å, looser than the program's default, on 4 k-points with a Gaussian smearing of 0.25 eV. Each energy is a single point on 27 k-points, at a smearing of 0.15 eV, with a search for lower electronic states, extrapolated to no smearing. In those the program solves a few k-points and interpolates to the rest, which isn't its default, and the search's trials take a coarser mesh. The other cells' meshes are about as dense. The other methods are such single points on r²SCAN's lowest structures, scaled to their own volume of Cu: PBEsol (360 eV, lengths × 0.9964) and RPBE (360 eV, lengths × 1.0269). Neighbours are an element's atoms up to 1.25 times as far as its nearest. A segregation energy is a form's energy less that of the guest's lowest form in the perfect crystal, so a negative one means that the boundary binds it. Whether the guest would dissolve or precipitate isn't tested.", "known_errors": "In our tests on 14 cases in metals, twice the area moved the lowest segregation energy by 0.04 eV on average (6% of the mean size, and at most 0.20 eV), and the change in the work of separation by 0.05 eV on average (5% of the mean size, and at most 0.39 eV). Harder searches on other potentials found a form over 0.05 eV lower, in the bulk or at the boundary, in none of 40 random cases, and on the faces in 1 of 40.", "lab_check": "This sort missed its lab check, of segregation energies in metals. Differences between guests' enthalpies in one metal were off by 0.43 eV, or 139% of their measured size. The median of three of our higher-energy boundaries stood for a polycrystal. Ours is the lowest site's energy at 0 K, while a measurement is made hot, and averages over many sites.", "clean_boundary": {"method": "r²SCAN", "crystal": "fcc", "sigma": 5, "disorientation_deg": 36.87, "energy_J_m2": 0.999, "excess_volume_A": 0.35, "work_of_separation_J_m2": 2.86, "roomiest_hole_radius_A": 2.02, "roomiest_hole_radius_in_the_bulk_A": 1.79, "repeat_in_coincidence_cells": 1, "found_by": "A search of 1,082 trials on interatomic potentials, ranked by the learned PET-MAD, varied the grains' slide, the boundary's number of atoms and its repeat, at the crystal's composition. r²SCAN relaxed the lowest candidates, and this is the lowest of those that ended soundly, or the simplest that ties with it."}, "in_the_perfect_crystal": [{"form": "in place of Cu", "r²SCAN": {"site_without_the_guest": {"neighbours": "12 Cu at a mean 2.53 Å", "Voronoi_volume_A3": 11.4}, "guest_to_neighbours_A": {"Cu": [2.62, 2.62, 2.62, 2.62, 2.62, 2.62, 2.62, 2.62, 2.62, 2.62, 2.62, 2.62]}, "guest_Voronoi_volume_A3": 12.7, "largest_move_of_the_host_A": 0.09, "guest_Bader_charge_e": 1.55}}], "at_the_boundary": [{"form": "in place of Cu, 1.7 Å from the plane", "such_places_per_nm2": 13.99, "r²SCAN": {"site_without_the_guest": {"neighbours": "11 Cu at a mean 2.55 Å", "Voronoi_volume_A3": 12.5}, "guest_off_that_site_A": 0.55, "guest_to_neighbours_A": {"Cu": [2.58, 2.59, 2.66, 2.68, 2.69, 2.73, 2.8, 2.81, 2.89, 2.9, 2.94, 3.04, 3.04, 3.04, 3.05]}, "guest_Voronoi_volume_A3": 14.7, "largest_move_of_the_host_A": 0.44, "guest_Bader_charge_e": 1.68, "segregation_energy_eV": -0.93}}, {"form": "in place of Cu, on the plane (the roomiest site)", "such_places_per_nm2": 7.0, "r²SCAN": {"site_without_the_guest": {"neighbours": "12 Cu at a mean 2.63 Å", "Voronoi_volume_A3": 13.3}, "guest_to_neighbours_A": {"Cu": [2.68, 2.68, 2.69, 2.69, 2.72, 2.73, 2.73, 2.73, 2.73, 2.73, 2.76, 2.76]}, "guest_Voronoi_volume_A3": 14.7, "largest_move_of_the_host_A": 0.16, "guest_Bader_charge_e": 1.65, "segregation_energy_eV": -0.86}}, {"form": "on a site of Cu, whose atom it has pushed into a hole, on the plane", "such_places_per_nm2": 7.0, "r²SCAN": {"site_without_the_guest": {"neighbours": "12 Cu at a mean 2.63 Å", "Voronoi_volume_A3": 13.3}, "guest_to_neighbours_A": {"Cu": [2.69, 2.69, 2.7, 2.7, 2.71, 2.75, 2.76, 2.77, 2.77, 2.79, 2.8, 2.83, 2.83]}, "guest_Voronoi_volume_A3": 14.8, "largest_move_of_the_host_but_for_the_pushed_atom_A": 0.4, "guest_Bader_charge_e": 1.69, "segregation_energy_eV": -0.83}}, {"form": "in place of Cu, 2.6 Å from the plane", "such_places_per_nm2": 13.99, "r²SCAN": {"site_without_the_guest": {"neighbours": "12 Cu at a mean 2.53 Å", "Voronoi_volume_A3": 11.5}, "guest_to_neighbours_A": {"Cu": [2.59, 2.6, 2.62, 2.63, 2.64, 2.65, 2.65, 2.67, 2.68, 2.68, 2.69, 2.69]}, "guest_Voronoi_volume_A3": 13.1, "largest_move_of_the_host_A": 0.22, "guest_Bader_charge_e": 1.56, "segregation_energy_eV": -0.26}}, {"form": "in place of Cu, 1.1 Å from the plane", "such_places_per_nm2": 13.99, "r²SCAN": {"site_without_the_guest": {"neighbours": "10 Cu at a mean 2.49 Å", "Voronoi_volume_A3": 11.8}, "guest_off_that_site_A": 0.38, "guest_to_neighbours_A": {"Cu": [2.4, 2.58, 2.59, 2.65, 2.67, 2.68, 2.68, 2.72, 2.78, 2.79]}, "guest_Voronoi_volume_A3": 14.2, "largest_move_of_the_host_A": 0.55, "guest_Bader_charge_e": 1.56, "segregation_energy_eV": -0.13}}, {"form": "in place of Cu, 3.4 Å from the plane (the tightest site)", "such_places_per_nm2": 13.99, "r²SCAN": {"site_without_the_guest": {"neighbours": "12 Cu at a mean 2.53 Å", "Voronoi_volume_A3": 11.4}, "guest_to_neighbours_A": {"Cu": [2.53, 2.6, 2.6, 2.61, 2.62, 2.62, 2.62, 2.63, 2.65, 2.66, 2.69, 2.7]}, "guest_Voronoi_volume_A3": 12.8, "largest_move_of_the_host_A": 0.19, "guest_Bader_charge_e": 1.55, "segregation_energy_eV": 0.03}}], "lowest_form": {"segregation_energy_eV": {"r²SCAN": -0.93, "PBEsol": -0.93, "RPBE": -0.75}, "agreement": "The methods agree on the sign. In r²SCAN, PBEsol and RPBE the boundary binds the guest. They span 0.18 eV, or 19% of the largest."}, "cohesion": {"method": "The cell is parted at the weakest cut that was found for the clean boundary (others may be as weak) by 13 Å of vacuum, with a dipole correction, and relaxed. The change in the work of separation is the guest's energy on the faces less that in its lowest form at the boundary (Rice and Wang's measure), so a positive one strengthens it and a negative one embrittles it. This is ideal brittle parting, with no plasticity, and it matters only as far as the guest gathers there. r²SCAN relaxed 3 of the potential's forms on the faces.", "lab_check": "This sort passed its lab check, of the sign of a guest's effect on cohesion in metals. Most of those measurements are loose, and the size of the change is unchecked.", "with_the_guest_in_its_lowest_form_on_or_just_under_either_face": {"form": "in place of Cu, 2.1 Å beneath the outermost plane of a face", "r²SCAN": {"site_without_the_guest": {"neighbours": "12 Cu at a mean 2.52 Å", "Voronoi_volume_A3": 11.3}, "guest_to_neighbours_A": {"Cu": [2.51, 2.61, 2.61, 2.64, 2.64, 2.64, 2.64, 2.64, 2.65, 2.65, 2.66, 2.67]}, "guest_Voronoi_volume_A3": 12.9, "largest_move_of_the_host_A": 0.25, "guest_Bader_charge_e": 1.56, "change_in_work_function_eV": -0.04, "segregation_energy_eV": -0.36}, "change_in_work_of_separation_eV_per_guest": {"r²SCAN": 0.57, "PBEsol": 0.57, "RPBE": 0.43}, "at_this_coverage": {"r²SCAN": {"J_m2": 0.11, "percent_of_the_clean_work": 3.7}}, "agreement": "The methods agree on the sign. In r²SCAN, PBEsol and RPBE it raises the work of separation of the boundary. They span 0.14 eV, or 25% of the largest."}, "with_the_guest_left_where_that_cut_finds_it": "That cut misses the guest, which stays 1.1 Å under a face."}, "structure": {"about": "The lowest form at the boundary, relaxed in r²SCAN, in Å, from the guest outwards. The boundary is normal to z.", "cell": [[10.727, 0.0, 0.0], [3.576, 7.995, 0.0], [0.0, 0.0, 24.686]], "atoms": "Hf 0.00 0.00 0.00; Cu -1.95 -1.70 0.03; Cu 1.98 -1.67 0.03; Cu -0.03 2.65 0.08; Cu -1.88 1.35 1.34; Cu 1.89 1.40 1.31; Cu 0.02 -2.36 -1.37; Cu 1.78 1.70 -1.34; Cu -1.78 1.71 -1.35; Cu -1.78 -0.67 -2.17; Cu 1.80 -0.67 -2.17; Cu 0.01 0.45 2.90; Cu 0.03 -2.81 1.17; Cu -1.76 -1.10 2.23; Cu 1.78 -1.08 2.23; Cu 0.01 0.91 -2.91; Cu -3.50 0.15 -0.39; Cu 3.53 0.15 -0.41; Cu 0.00 2.82 2.36; Cu 0.00 3.33 -2.22; Cu 0.01 -1.46 -3.76; Cu 0.01 -2.01 3.72; Cu -1.76 -3.96 -0.50; Cu 1.83 -3.93 -0.57; Cu -3.57 2.59 0.07; Cu 3.64 2.56 0.05; Cu -3.64 -2.32 -1.45; Cu 3.66 -2.30 -1.47; Cu -1.78 -3.07 -2.96; Cu 1.80 -3.06 -2.99; Cu 3.61 0.41 2.90; Cu -3.60 0.38 2.92; Cu -1.81 1.96 3.81; Cu 1.83 1.99 3.79; Cu -3.54 0.92 -2.95; Cu 3.57 0.91 -2.95; Cu -3.69 -2.91 1.23; Cu 3.68 -2.92 1.22; Cu 1.79 2.53 -3.77; Cu -1.77 2.52 -3.78; Cu -1.76 -3.58 2.84; Cu 1.80 -3.52 2.89; Cu -1.77 0.15 -4.57; Cu 1.79 0.15 -4.57; Cu -1.78 -0.42 4.58; Cu 1.80 -0.41 4.58; Cu -3.65 2.81 2.35; Cu 3.67 2.86 2.32; Cu -3.56 3.33 -2.24; Cu 3.60 3.31 -2.24; Cu -3.56 -1.46 -3.80; Cu 3.59 -1.45 -3.82; Cu 0.01 1.16 5.37; Cu -5.36 -1.39 0.04; Cu -3.55 -2.06 3.73; Cu 3.56 -2.02 3.75; Cu 5.39 1.13 1.21; Cu 0.01 1.76 -5.36; Cu 5.40 1.65 -1.37; Cu -5.35 -0.65 -2.24; Cu 0.02 3.58 4.62; Cu -5.37 -1.23 2.32; Cu 0.01 -3.84 -4.59; Cu -1.77 -2.23 -5.36; Cu 1.79 -2.23 -5.37; Cu 0.01 -0.61 -6.17; Cu 0.01 -1.25 6.15; Cu -1.77 -2.84 5.34; Cu 1.79 -2.82 5.36; Cu -3.58 1.15 5.38; Cu 3.59 1.15 5.38; Cu -5.39 -3.83 -0.51; Cu -3.56 1.76 -5.36; Cu 3.58 1.76 -5.35; Cu 5.36 1.95 3.80; Cu 3.60 3.60 4.60; Cu -3.60 3.59 4.63; Cu -5.35 -3.08 -3.04; Cu -3.55 -3.84 -4.60; Cu 3.58 -3.84 -4.61; Cu -1.78 2.75 6.19; Cu 1.81 2.75 6.18; Cu 5.38 2.52 -3.77; Cu 5.38 0.16 -4.59; Cu -5.36 -0.44 4.60; Cu -5.38 -3.63 2.97; Cu -3.56 -0.61 -6.18; Cu 3.58 -0.61 -6.19; Cu -1.78 0.33 6.98; Cu 1.79 0.33 6.98; Cu -3.56 -1.27 6.16; Cu 3.58 -1.26 6.17; Cu -1.77 3.39 -6.17; Cu 1.80 3.38 -6.17; Cu -1.77 1.00 -6.98; Cu 1.80 1.00 -6.98; Cu 0.01 -3.00 -6.98; Cu 0.01 -3.66 6.99; Cu -5.35 -2.22 -5.40; Cu 0.01 1.92 7.77; Cu -1.77 -1.40 -7.74; Cu 1.79 -1.40 -7.74; Cu -5.36 -2.84 5.37; Cu 0.01 2.60 -7.74; Cu -1.78 -2.08 7.76; Cu 1.79 -2.08 7.77; Cu -3.55 -2.99 -6.99; Cu 3.58 -2.99 -6.99; Cu 0.01 0.26 -8.57; Cu 0.01 -0.49 8.58; Cu 5.36 2.75 6.19; Cu -3.56 -3.66 6.99; Cu 3.58 -3.66 7.00; Cu -3.57 1.92 7.77; Cu 3.58 1.92 7.77; Cu 5.37 0.33 6.99; Cu 5.37 3.38 -6.17; Cu 5.38 1.00 -6.98; Cu -3.56 2.60 -7.73; Cu 3.59 2.59 -7.73; Cu -3.56 0.26 -8.57; Cu 3.59 0.26 -8.57; Cu -3.56 -0.49 8.57; Cu 3.58 -0.49 8.58; Cu -1.78 3.51 8.58; Cu 1.80 3.51 8.59; Cu -5.35 -1.39 -7.74; Cu -1.77 -3.74 -8.57; Cu 1.80 -3.75 -8.57; Cu -1.78 1.10 9.39; Cu 1.80 1.10 9.39; Cu -5.35 -2.08 7.76; Cu 0.01 -2.16 -9.46; Cu -1.78 1.84 -9.46; Cu 1.80 1.84 -9.46; Cu 0.01 -2.90 9.40; Cu -1.78 -0.57 -10.00; Cu 1.80 -0.57 -10.00; Cu -3.56 -2.16 -9.46; Cu 3.59 -2.16 -9.46; Cu -1.78 -1.33 10.15; Cu 1.80 -1.33 10.15; Cu -3.56 -2.90 9.40; Cu 3.59 -2.90 9.40; Cu 0.01 2.67 10.15; Cu 0.01 3.43 -10.00; Cu 5.37 3.51 8.59; Cu -5.35 -3.74 -8.57; Cu 5.37 1.10 9.40; Cu 0.01 0.29 10.99; Cu 5.38 1.84 -9.46; Cu -3.56 2.67 10.15; Cu 3.59 2.67 10.15; Cu -3.56 3.43 -10.00; Cu 3.59 3.43 -10.00; Cu 0.01 0.97 -11.13; Cu -5.35 -0.57 -10.00; Cu -5.35 -1.33 10.15; Cu -3.56 0.29 10.99; Cu 3.59 0.29 10.99; Cu -1.78 -3.02 -11.13; Cu 1.80 -3.02 -11.13; Cu -3.56 0.97 -11.13; Cu -1.78 -3.70 10.99; Cu 3.59 0.97 -11.13; Cu 1.80 -3.70 10.99; Cu 0.01 -2.16 11.88; Cu -1.78 1.84 11.88; Cu 1.80 1.84 11.88; Cu -1.78 -0.57 -12.27; Cu 1.80 -0.57 -12.27; Cu -3.56 -2.16 11.88; Cu 3.59 -2.16 11.88; Cu -5.35 -3.02 -11.13; Cu 0.01 3.43 -12.27; Cu -5.35 -3.70 10.99; Cu 5.38 1.84 11.88; Cu -3.56 3.43 -12.27; Cu 3.59 3.43 -12.27; Cu -5.35 -0.57 -12.27"}, "run_times": ["relaxations with the learned potential PET-MAD, which propose the guest's sites, 3 runs (108 to 180 atoms): 149 to 253 s each on 16 vCPUs (AMD EPYC).", "r²SCAN relaxation, 5 runs (108 to 180 atoms): 95 to 499 s each on 8 vCPUs (AMD EPYC, Intel Xeon).", "r²SCAN single point, with a search for lower electronic states, in the DFT code, 2 runs (108 atoms): 354 to 810 s each on 16 vCPUs (AMD EPYC, Intel Xeon).", "PBEsol stresses of the perfect crystal, for its lattice, in the DFT code (1 atoms): 4 s on 16 vCPUs (AMD EPYC).", "PBEsol single point, with a search for lower electronic states, in the DFT code, 2 runs (108 atoms): 319 to 336 s each on 8 vCPUs (AMD EPYC).", "RPBE stresses of the perfect crystal, for its lattice, in the DFT code (1 atoms): 5 s on 16 vCPUs (AMD EPYC).", "RPBE single point, with a search for lower electronic states, in the DFT code, 2 runs (108 atoms): 373 to 466 s each on 8 vCPUs (AMD EPYC).", "r²SCAN relaxation, 7 runs (180 to 181 atoms): 123 to 984 s each on 16 vCPUs (AMD EPYC, Intel Xeon).", "r²SCAN single point, with a search for lower electronic states, in the DFT code (180 atoms): 73 s on one H200.", "r²SCAN relaxation, 5 runs (180 atoms): 12 to 19 s each on one H100.", "r²SCAN single point, with a search for lower electronic states, in the DFT code, 9 runs (180 to 181 atoms): 63 to 94 s each on one H100.", "PBEsol single point, with a search for lower electronic states, in the DFT code, 2 runs (180 atoms): 823 to 965 s each on 16 vCPUs (AMD EPYC, Intel Xeon 6975P-C).", "PBEsol single point, with a search for lower electronic states, in the DFT code (180 atoms): 28 s on one H200.", "RPBE single point, with a search for lower electronic states, in the DFT code, 2 runs (180 atoms): 585 to 877 s each on 16 vCPUs (AMD EPYC, AMD EPYC 9755).", "RPBE single point, with a search for lower electronic states, in the DFT code, 3 runs (180 atoms): 31 to 46 s each on one H100.", "r²SCAN relaxation (180 atoms): 21 s on one H200.", "PBEsol single point, with a search for lower electronic states, in the DFT code, 2 runs (180 atoms): 40 to 44 s each on one H100."]}